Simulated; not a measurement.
{"formula": "Ta2Ru5Si", "space_group": "Pbam", "property": "plasma frequency and Fermi velocity", "method": {"name": "r²SCAN", "program": "The DFT code and BoltzTraP2 26.3.1", "known_error": "In our tests on 28 metals, its plasma frequencies missed the measured ones by 13% in the median and were mostly too high, most of all in the magnets Fe and FeSn, at 1.7 and 2.6 times the measured."}, "notes": ["BoltzTraP2 interpolated the bands from 420 irreducible k-points. The sums over the Fermi surface are at 300 K, without spin–orbit coupling. The plasma frequency is Drude's, unscreened. All electrons are taken to have one mean free path λ, which isn't calculated. Correlations that make electrons heavier are left out."], "values": {"plasma_frequency_eV": 3.23, "rms_fermi_velocity_1e5_m_per_s": 3.32, "resistivity_times_mean_free_path_1e-16_ohm_m2": 16.9, "lowest_plasma_frequency_eV": 2.78, "highest_plasma_frequency_eV": 3.62, "resistivity_times_mean_free_path_along_best_axis_1e-16_ohm_m2": 12.5, "resistivity_times_mean_free_path_along_worst_axis_1e-16_ohm_m2": 24.4}, "structure": {"cell": {"a": 5.351, "b": 10.355, "c": 4.122}, "sites": [["Ta", "4g", 0.1609, 0.1389, 0], ["Ru", "2b", 0, 0, 0.5], ["Ru", "4g", 0.1736, 0.3932, 0], ["Ru", "4h", 0.1037, 0.7378, 0.5], ["Si", "2d", 0, 0.5, 0.5]], "relaxed_in": "r²SCAN", "starting_structure": "a guess, made by putting other elements into another crystal's structure, and relaxing or resizing it with learned potentials"}, "ground_state": {"method": "r²SCAN", "program": "dft", "energy_above_hull_meV_per_atom": 0, "magnetic_order": "none"}, "notes_on_the_results": {"notes": ["The plasma frequency is 3.62 eV along c, 3.25 along a and 2.78 along b, with a root mean square of 3.23. On their own k-mesh, these sums have 0.52 states per eV and atom at the Fermi level.", "The resistivity times λ is 12.5 × 10⁻¹⁶ Ω m² along c, 17.5 along a and 24.4 along b, with a harmonic mean of 16.9."]}, "run_times": {"this_property": ["r²SCAN single point with band energies, 5 runs (16 atoms, 210 k-points): from 14 s (bands at 72 k-points) to 38 s (bands at 320 k-points) on 16 vCPUs (AMD EPYC), summing to 2.2 min.", "BoltzTraP2, band interpolation and Boltzmann transport, 3 runs (16 atoms, 10 bands): from 4 s (72 irreducible k-points) to 5 s (420 irreducible k-points) on 4 vCPUs (AMD EPYC), summing to 13 s.", "Together these used 36 vCPU-minutes."]}}